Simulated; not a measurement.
{"what": "One Ar atom of 25 eV hits bare W(110), after adding 14.2 O per nm², along the normal, as an ion from a plasma would", "aimed_at": "a point 0.1 Å from the highest W atom", "series": "Other records change one of the energy, the projectile, the angle, the aim and the surface.", "method": "Born–Oppenheimer dynamics on r²SCAN forces from plane-wave PAW DFT in VASP, at a cutoff of 400 eV, with the PAW files W_sv_GW, O_GW_new and Ar_GW, the Γ point, Gaussian smearing of 0.2 eV and no dipole correction. Our script moved the atoms by velocity Verlet, with a varying time step. The slab was relaxed in r²SCAN, to forces of 0.02 eV/Å, and starts at rest, with no thermal or zero-point motion. The Ar arrives as a neutral atom with 25 eV far from the surface, and stands for an ion that has been neutralised on its way in. The atoms at the slab's back are on weak springs, with friction and a mass of at least 16 daltons, so that they take up the shock as a deep solid would. Atoms over 5.4 Å to the side of the first contact have a weaker friction, which takes up what would have spread sideways, unless the projectile has touched them or they're off their sites. Spin-polarised states are tried as atoms come loose, but only for H and for those with two or more unpaired electrons when free, and not always for fast ones, which can be taken out from 1 Å beyond a bond's length. If a trial's state is lower, and the atom or group that gains the moment is loose, that gets the difference back as motion, having been pulled back by too high a state. Otherwise the difference is lost. Whatever comes clear of the slab is taken out of the cell, and its energy is corrected for the rest of its way by calculating it and the slab apart. The run ends 60 fs after the last atom had 1 eV or was on its way out, or at a limit of time or steps. It goes on for up to 510 fs after the hardest collision while a halogen, or a projectile heavier than He, is driven in and most of the energy is potential, since it may then rebound. If a bond has changed, an atom other than H is over 2 Å from its place, or the slab has gained or lost an atom, it's then relaxed with its back held, which is a sudden quench.", "surface": "The slab was cut from the bulk crystal, with 5 atomic layers. The lowest 2 are held at the bulk's places. The modified layer is the lowest of 25,425 structures that a search on learned potentials tried, of which r²SCAN+rVV10 in our DFT code relaxed and ranked the best. It needn't be the form that a plasma leaves. For this impact it was repeated sideways, to 2.17 times the area. The cell is W₁₃₀O₂₆, over 184 Å², and 10.1 Å thick. Here only 26 atoms count as its back, and the rest are free.", "known_errors": "This is one trajectory, and no yield or mean. The first collision changes smoothly with the aim and the energy, but what leaves and what damage stays can change wholly with a shift of a few tenths of an Å, as a real surface's vibrations would bring. The surface is undamaged, where one under a plasma is soon disordered. The electrons stay in their ground state, so an ion's neutralisation energy and any heating of the electrons are left out. Along the part of its path that lies no more than 1 Å outside the slab, Lindhard and Scharff's formula puts the projectile's loss to them at 0.7 eV (3% of its energy), which is only a rough guide for so slow an atom. The usual cells' sizes and frictions were tested with the learned potential NEP89 and a ZBL repulsion, on 780 impacts of Ar at 25 to 75 eV on 13 surfaces, against cells of about 800 to 1,500 atoms, which for the amorphous ones were wider but no deeper. The projectile's fate was the same in 97%, and the energy that it kept differed by a mean 0.4% of the impact's. Where either cell lost an atom off its top, both lost as many in about 70%. The counts of broken bonds differed by 28% of their mean. This sort of impact hasn't been checked against measurements.", "depths": "Depths count down from the host's top, which is the highest atom of its own elements in the slab at rest, outside any loose molecule, and are negative above that. Bonds are judged by distance.", "first_atoms_near_the_line_of_flight_in_r²SCAN": [{"atom": "O", "depth_Å": -1.19, "off_the_line_by_Å": 1.59, "bonded_to": "3 W", "its_shortest_bond_Å": 1.99, "Bader_charge_e": -1.05}, {"atom": "O", "depth_Å": -1.19, "off_the_line_by_Å": 1.61, "bonded_to": "3 W", "its_shortest_bond_Å": 1.99, "Bader_charge_e": -1.05}, {"atom": "O", "depth_Å": -1.19, "off_the_line_by_Å": 1.81, "bonded_to": "3 W", "its_shortest_bond_Å": 1.99, "Bader_charge_e": -1.05}, {"atom": "W", "depth_Å": 0.0, "off_the_line_by_Å": 0.1, "bonded_to": "10 W and 3 O", "its_shortest_bond_Å": 1.99, "Bader_charge_e": 1.02}], "outcome_in_r²SCAN": "The Ar is reflected, and keeps 8.38 eV (33.5% of its energy). Nothing else leaves within 336 fs. No bond is left broken or new.", "the_trajectory_in_r²SCAN": {"fs": 336, "steps": 142, "the_projectile's_greatest_depth_Å": -1.6, "its_closest_approaches_Å": {"O": 1.93, "W": 1.66}, "what_came_clear": [{"what": "Ar", "through": "the top", "clear_after_fs": 79, "kinetic_energy_far_away_eV": 8.38, "degrees_from_the_normal": 10, "turned_by_degrees": 170, "cost_of_the_rest_of_its_way_when_taken_out_eV": 0.02}], "greatest_kinetic_energy_of_one_of_the_slab's_atoms_eV": {"W": {"in_the_trajectory": 5.94, "from_a_head-on_collision_of_two_free_atoms": 14.66}, "O": {"in_the_trajectory": 2.25, "from_a_head-on_collision_of_two_free_atoms": 20.42}}, "where_the_energy_is_at_the_end_eV": {"the_motion_of_all_that_left": 8.38, "the_motion_of_all_that_stayed": 6.97, "potential_energy": 7.24, "taken_up_by_friction": 2.45, "lost_by_the_total's_error": -0.03}, "some_steps": {"columns": ["fs", "the projectile's depth, Å", "its kinetic energy, eV", "its nearest atom, Å", "the slab's kinetic energy, eV", "the potential energy, eV"], "rows": [[1.2, -4.26, 25.03, "O 3.46", 0.0, -0.04], [7.1, -3.61, 24.88, "O 2.90", 0.0, 0.09], [13.0, -2.97, 23.67, "O 2.39", 0.02, 1.25], [19.1, -2.35, 18.86, "O 2.03", 0.44, 5.63], [27.2, -1.72, 5.63, "W 1.74", 3.7, 15.59], [30.4, -1.61, 0.73, "W 1.66", 5.21, 19.07], [44.3, -2.12, 7.5, "O 2.49", 10.09, 7.36], [54.9, -2.76, 8.13, "O 2.69", 6.88, 9.98], [65.2, -3.4, 8.36, "O 2.97", 4.29, 12.36], [75.4, -4.04, 8.4, "O 3.49", 6.49, 10.04], [116.7, null, null, null, 5.72, 10.68], [323.9, null, null, null, 6.54, 7.9]]}}, "the_hardest_collision": {"about": "The step with the greatest force on the projectile, before anything had left. Its potential energy counts from the slab at rest and the projectile far away, and is a single point in each method on r²SCAN's structures. ", "fs": 30.4, "depth_Å": -1.61, "nearest_atom": "W", "distance_Å": 1.66, "r²SCAN_force_eV_per_Å": 50.6, "the_projectile's_kinetic_energy_eV": 0.73, "potential_energy_eV": {"r²SCAN": 19.07, "r²SCAN+rVV10": 18.82, "PBEsol": 18.04, "RPBE": 20.15}, "the_methods'_spread": "2.11 eV, which is 8% of the impact's energy"}, "starting_structure": {"about": "36 atoms at and beneath the first contact, relaxed in r²SCAN. All places are in Cartesian Å, with x and y from the aim, and z from the host's top. The line of flight crosses x = y = 0 at z = 0.00.", "cell": [[8.579, -10.784, 0.0], [13.821, 4.044, 0.0], [0.0, 0.0, 24.1]], "atoms": ["O 0.58 -1.48 1.19", "O 1.06 1.21 1.19", "O -1.80 -0.13 1.19", "O -1.32 2.56 1.19", "O 3.44 -0.13 1.19", "O -2.28 -2.83 1.19", "O 2.96 -2.83 1.19", "O 0.10 -4.18 1.19", "O 1.53 3.91 1.19", "O -4.18 1.21 1.19", "O 3.92 2.56 1.19", "O -4.66 -1.48 1.19", "W -0.09 -0.03 0.00", "W 2.29 -1.38 0.00", "W 0.38 2.66 0.00", "W -0.57 -2.73 0.00", "W -2.48 1.31 0.00", "W 2.77 1.31 0.00", "W -2.95 -1.38 0.00", "W 1.81 -4.08 0.00", "W -2.00 4.01 0.00", "W 5.15 -0.03 0.00", "W 3.24 4.01 0.00", "W 1.29 0.70 -2.24", "W -1.57 -0.65 -2.24", "W 0.81 -1.99 -2.24", "W -1.10 2.05 -2.24", "W 3.67 -0.65 -2.24", "W 1.76 3.40 -2.24", "W -2.05 -3.34 -2.24", "W -3.96 0.70 -2.24", "W 3.19 -3.34 -2.24", "W 4.15 2.05 -2.24", "W 0.33 -4.69 -2.24", "W -0.16 0.05 -4.49", "W 2.23 -1.30 -4.49"]}, "run_times": ["r²SCAN relaxation in VASP (156 atoms): 6,117 s on 32 vCPUs (AMD EPYC).", "single points of a free atom or molecule in VASP, in several spin states (r²SCAN) (1 atoms): 32 s on 16 vCPUs (AMD EPYC).", "a leg of a r²SCAN trajectory in VASP, 5 runs (157 atoms): 2,140 to 12,483 s each on 32 vCPUs (AMD EPYC).", "single points in VASP (r²SCAN, r²SCAN+rVV10, PBEsol, RPBE), 2 runs (156 to 157 atoms): 2,178 to 2,227 s each on 32 vCPUs (AMD EPYC).", "single points of a free atom or molecule in VASP, in several spin states (r²SCAN, r²SCAN+rVV10, PBEsol, RPBE) (1 atoms): 54 s on 16 vCPUs (AMD EPYC).", "r²SCAN single point in VASP, with Bader's charges by critic2 (156 atoms): 2,595 s on 32 vCPUs (AMD EPYC)."]}